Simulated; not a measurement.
{"formula": "AgTi4S8", "space_group": "C2/m", "property": "Bader charges", "method": {"name": "r²SCAN, with Bader's analysis of the density", "program": "our DFT code", "known_error": "In our tests on over 100 crystals, our DFT code's and VASP's mean charges of an element differed by 0.01 e in the median, and by about 0.3 e at most, in perchlorates, where our DFT code's match a calculation with all the electrons."}, "notes": ["A Bader charge is not an oxidation state: in a salt it's usually smaller, and in an alloy it also counts how the atoms share the space.", "Our own script averages the atoms' charges, and gives any maximum of the density on a bond between two like atoms of a non-metal or metalloid to those atoms.", "Electrons between the atoms, as in an electride, count as an atom's unless the density has a maximum there."], "caution": "The crystal's structure or ground state is in some doubt; see the notes after the results.", "values": {"mean_charges_e": {"Ag": 0.58, "Ti": 1.83, "S": -0.99}, "mean_basin_volumes_Å3": {"Ag": 17.9, "Ti": 8.8, "S": 25.8}}, "structure": {"cell": {"a": 11.887, "b": 6.87, "c": 8.649, "beta": 132.7}, "sites": [["Ag", "2a", 0, 0, 0], ["Ti", "4h", 0, 0.2554, 0.5], ["Ti", "4i", 0.2541, 0, 0.5052], ["S", "4i", 0.026, 0, 0.7187], ["S", "4i", 0.4718, 0, 0.2747], ["S", "8j", 0.2237, 0.2516, 0.2765]], "relaxed_in": "r²SCAN", "starting_structure": "a guess, made by putting other elements into another crystal's structure, and relaxing or resizing it with learned potentials"}, "ground_state": {"method": "r²SCAN", "program": "our DFT code", "energy_above_hull_meV_per_atom": 0, "magnetic_order": "none"}, "notes_on_the_results": {"notes": ["The remaining notes are on the crystal's structure and ground state.", "Learned potentials relaxed some other structures of this formula and put them higher, and DFT didn't calculate them, so one may still be lower."]}, "run_times": {"this_property": ["Our DFT code, r²SCAN single point with Bader charges (13 atoms, 7×7×7 k-mesh): 16 s on 16 vCPUs (AMD EPYC)."]}}